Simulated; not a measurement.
{"formula": "La2PtAg", "space_group": "P2_1/m", "property": "orbital make-up of the electronic states", "method": {"name": "r²SCAN, with Löwdin's projections of the states", "program": "our DFT code", "known_error": "In our tests on 61 crystals, our DFT code and VASP agreed within 0.05 eV on a centre and 1 point on a share nine times in ten, but another choice of orbitals often changes a share by 10 to 60% of itself, and typically moves a centre by 0.1 eV, or by 0.3 for an early metal's d and 0.7 for a metal's p."}, "notes": ["Our DFT code projects the states on free atoms' orbitals, made orthogonal by Löwdin's method, and our own script averages over energy, so counts and shares are approximate.", "A shell's centre is the mean energy of the middle 80% of its filled states, over all its element's atoms, and its marks are the means around their 10% and 90% points. Its count includes its share of the bonds, so a formally empty shell has one too.", "Energies are from the Fermi level, and states are counted down to −12 eV, or −17 for La 5d. A shell may have gaps between its marks, so its centre is a mean and needn't be a level. Weight in a distant band can pull a mark far out, and the centre too.", "Densities of states are of both spins, and are converged to about 5%, except beside narrow peaks and in dips. Those at the Fermi level are averaged over about 0.1 eV, so beside a steep edge they take in its tail.", "The rest of the states lies in shells that aren't named, such as most elements' outer s, or in no orbital, as between the atoms. Most metals' empty p shells aren't projected on, so their neighbours' counts and shares take in part of that weight.", "The d shell of La is wide enough to take in part of the neighbours' states, so its weight in the filled states and at the Fermi level can be too high.", "The f shell of La is empty in the free atom, so its count is mixed in from other states, and its weight in the filled states and at the Fermi level depends much on the projection.", "These states are calculated without spin–orbit coupling, which would split Pt 5d."], "caution": "The crystal's structure or ground state is in some doubt; see the notes after the results.", "values": {"filled_shells": {"La 5d": {"electrons_per_atom": 2.2, "centre_eV": -2.18, "lower_mark_eV": -4.8, "upper_mark_eV": -0.2}, "La 4f": {"electrons_per_atom": 0.2, "centre_eV": -2.24, "lower_mark_eV": -4.6, "upper_mark_eV": -0.2}, "Pt 5d": {"electrons_per_atom": 8.9, "centre_eV": -3.54, "lower_mark_eV": -4.3, "upper_mark_eV": -2.8}, "Ag 4d": {"electrons_per_atom": 9.7, "centre_eV": -5.28, "lower_mark_eV": -5.7, "upper_mark_eV": -4.7}}, "states_at_the_fermi_level_per_eV_per_atom": 0.86, "mean_states_per_eV_per_atom_in_ranges_from_the_fermi_level": {"−1.5 to 0 eV": 0.49, "−0.3 to 0 eV": 0.8, "0 to 0.3 eV": 0.84, "0 to 1.5 eV": 1.2}, "shares_at_the_fermi_level_percent": {"La 5d": 65, "La 4f": 7, "Pt 5d": 4, "Ag 4d": 1, "the rest": 23}, "states_at_the_fermi_level_per_eV_per_atom_of_its_element": {"La 5d": 1.13, "La 4f": 0.11, "Pt 5d": 0.13, "Ag 4d": 0.037}}, "structure": {"cell": {"a": 6.016, "b": 4.681, "c": 8.21, "beta": 109.37}, "sites": [["La", "2e", 0.2238, 0.25, 0.1623], ["La", "2e", 0.2377, 0.25, 0.7083], ["Pt", "2e", 0.6914, 0.25, 0.046], ["Ag", "2e", 0.6544, 0.25, 0.5382]], "relaxed_in": "r²SCAN", "starting_structure": "a guess, made by putting other elements into another crystal's structure, and relaxing or resizing it with learned potentials"}, "ground_state": {"method": "r²SCAN", "program": "our DFT code", "energy_above_hull_meV_per_atom": 0, "magnetic_order": "none"}, "notes_on_the_results": {"notes": ["Within 1.5 eV of the Fermi level the density of states, per eV and atom and averaged over about 0.1 eV, is highest (1.74) at +1.35 eV. Within 1.5 eV of the Fermi level it is lowest (0.093) at the lower end of that range.", "The remaining notes are on the crystal's structure and ground state.", "Learned potentials relaxed some other structures of this formula and put them higher, and DFT didn't calculate them, so one may still be lower."]}, "run_times": {"this_property": ["Our DFT code, r²SCAN single point with density of states (8 atoms, 240 k-points, 1,512-point k-mesh for the density of states): 55 s on 16 vCPUs (AMD EPYC)."]}}